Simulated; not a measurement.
{"material": "Ruddlesden–Popper Ca₃Sn₂O₇, stress-free", "wanted": "its energy against competing phases", "series": ["Ruddlesden–Popper A₃Sn₂O₇, stress-free: A changes", "Ruddlesden–Popper Ca₃M₂O₇, stress-free: M changes", "Ruddlesden–Popper Caₙ₊₁SnₙO₃ₙ₊₁, stress-free: n changes"], "method": "Plane-wave PAW DFT in VASP 6.6.1 (a patched build, r10), at 0 K and without spin, in a neutral periodic cell, Ca₆Sn₄O₁₄. It has a cutoff of 600 eV, mostly the GW potentials, a correction for Pulay stress, and 16 k-points, moved a quarter of a step off Γ. The learned potential PET-MAD searched for distortions from 34 shaken starts, and PBEsol relaxed its lowest minimum. Each functional relaxed the atoms and the lattice itself, and went on downhill wherever a vibration at Γ was unstable, alone or with a strain, whose stiffness was taken from the learned potential. So only distortions with this cell's period were tried. Each other phase has its own search and relaxations, in a cell and on a k-mesh of its own. HSE06's energies are for the r²SCAN+rVV10 structures, as PBEsol's on a fine k-mesh plus the hybrid's change from it on a coarse one.", "definitions": "A formula unit is that of the undoped host, Ca₃Sn₂O₇, with its share of any added or missing atoms. Energies have no zero-point or thermal part, and no surfaces. A cell's framework is the bonds of the cations on Sn's sites, up to 1.3 times each one's mean length. The cell counts as its phase while it keeps most of the ideal framework's bonds, gains few others, and keeps roughly its shape, so it may be tilted, distorted, or rebuilt around a dopant. Coordinations are Hoppe's effective ones. Other compounds of these elements, which weren't tried, may lie lower.", "known_errors": ["These energies have no check against measurements for such oxides.", "In four cases, finer k-meshes moved these energies by up to 1.5 meV per formula unit (6% of that difference), and HSE06's by up to 4 meV (1% of that one).", "The learned potential slightly favours polar forms. Of the first 135 cells that were searched again from another seed, two ended lower, by 1 and 4 meV per formula unit. "], "a_formula_unit_could_split_into": {"perovskite CaSnO₃": 2.0, "rock-salt CaO": 1.0}, "its energy over the compounds into which it could split, in meV per formula unit": {"r²SCAN+rVV10": 164.1, "PBEsol": 73.6, "LDA": 149.7, "HSE06": 50.0, "methods_agree_on_the_sign": "yes"}, "each_phase_in_r²SCAN+rVV10": {"Ruddlesden–Popper": {"space_group": "Cmc2_1", "a_b_c_A": [3.978, 3.978, 19.611], "volume_per_formula_unit_A3": 155.08, "mean_bond_A_and_coordination": {"Ca": [2.382, 5.8], "Sn": [2.066, 6.0]}, "framework's_bonds": {"ideal": 24, "lost": 0, "new": 0}, "largest_shift_from_an_ideal_site_A": 0.66, "HSE06_gap_eV": 4.55}, "perovskite CaSnO₃": {"space_group": "Pnma", "a_b_c_A": [3.949, 3.949, 3.936], "volume_per_formula_unit_A3": 61.37, "mean_bond_A_and_coordination": {"Ca": [2.429, 6.5], "Sn": [2.062, 6.0]}, "framework's_bonds": {"ideal": 24, "lost": 0, "new": 0}, "largest_shift_from_an_ideal_site_A": 0.62, "HSE06_gap_eV": 4.28}, "rock-salt CaO": {"space_group": "Fm-3m", "a_b_c_A": [4.777, 4.777, 4.777], "volume_per_formula_unit_A3": 27.25, "mean_bond_A_and_coordination": {"Ca": [2.388, 6.0]}, "framework's_bonds": {"ideal": 48, "lost": 0, "new": 0}, "largest_shift_from_an_ideal_site_A": 0.0, "HSE06_gap_eV": 5.34}}, "run_times": ["a search with the learned potential PET-MAD, 3 runs (16 to 24 atoms): 34 to 78 s each on 16 vCPUs (AMD EPYC, Intel Xeon).", "PBEsol relaxation in VASP, 6 runs (16 to 24 atoms): 96 to 258 s each on 16 vCPUs (AMD EPYC, Intel Xeon).", "PBEsol forces on displaced atoms in VASP, 7 runs (16 to 24 atoms): 248 to 1,566 s each on 16 vCPUs (AMD EPYC, Intel Xeon).", "r²SCAN+rVV10 relaxation in VASP, 3 runs (16 to 24 atoms): 691 to 1,041 s each on 16 vCPUs (AMD EPYC).", "PBEsol permittivity and Born charges by perturbation theory in VASP, 4 runs (16 to 24 atoms): 528 to 1,381 s each on 16 vCPUs (AMD EPYC).", "r²SCAN+rVV10 forces on displaced atoms in VASP, 8 runs (16 to 24 atoms): 550 to 915 s each on 16 vCPUs (AMD EPYC, Intel Xeon).", "r²SCAN+rVV10 relaxation under constant forces in VASP (24 atoms): 1,054 s on 16 vCPUs (AMD EPYC).", "r²SCAN+rVV10 levels on a fine mesh in VASP (24 atoms): 294 s on 16 vCPUs (AMD EPYC).", "PBEsol relaxation under constant forces in VASP (24 atoms): 283 s on 16 vCPUs (AMD EPYC).", "PBEsol levels on a fine mesh in VASP, 4 runs (16 to 24 atoms): 134 to 185 s each on 16 vCPUs (AMD EPYC, Intel Xeon).", "LDA relaxation in VASP, 3 runs (16 to 24 atoms): 183 to 272 s each on 16 vCPUs (AMD EPYC, Intel Xeon).", "LDA forces on displaced atoms in VASP, 3 runs (16 to 24 atoms): 131 to 677 s each on 16 vCPUs (AMD EPYC).", "LDA permittivity and Born charges by perturbation theory in VASP (24 atoms): 1,150 s on 16 vCPUs (AMD EPYC).", "LDA relaxation under constant forces in VASP (24 atoms): 277 s on 16 vCPUs (AMD EPYC).", "LDA levels on a fine mesh in VASP (24 atoms): 148 s on 16 vCPUs (AMD EPYC).", "HSE06 single point in VASP, 3 runs (16 to 24 atoms): 238 to 920 s each on 32 vCPUs (AMD EPYC, Intel Xeon).", "dielectric-dependent hybrid single point in VASP (24 atoms): 466 s on 32 vCPUs (Intel Xeon)."]}